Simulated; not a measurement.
{"formula": "Ca2GeB2O7", "space_group": "P-42_1m", "property": "orbital make-up of the electronic states", "method": {"name": "r²SCAN, with Löwdin's projections of the states", "program": "our DFT code", "known_error": "In our tests on 61 crystals, our DFT code and VASP agreed within 0.05 eV on a centre and 1 point on a share nine times in ten, but another choice of orbitals often changes a share by 10 to 60% of itself, and typically moves a centre by 0.1 eV, or by 0.3 for an early metal's d and 0.7 for a metal's p."}, "notes": ["Our DFT code projects the states on free atoms' orbitals, made orthogonal by Löwdin's method, and our own script averages over energy, so counts and shares are approximate.", "A shell's centre is the mean energy of the middle 80% of its filled states, over all its element's atoms, and its marks are the means around their 10% and 90% points. Its count includes its share of the bonds, so a formally empty shell has one too.", "What a shell has below the lowest energy that is counted, as in the 2s bands of N, O and F, is left out, so its count can be short.", "Energies are from the valence-band top, and states are counted down to −12 eV, or −17 for Ge 4s. A shell may have gaps between its marks, so its centre is a mean and needn't be a level. Weight in a distant band can pull a mark far out, and the centre too.", "The shares of the highest filled and the lowest empty state are means over any states that are degenerate with them. Those within 0.3 eV can differ, since a flatter band nearby can outweigh that state.", "The empty d shell of Ca is projected on for the shares, and not for the counts.", "The d shell of Ca is wide enough to take in part of the neighbours' states, so its weight in the filled states can be too high.", "The remaining notes are on the crystal's structure and ground state.", "The gap in r²SCAN is typically 20 to 30% too narrow, by our tests."], "caution": "Some of these results are doubtful; see the notes after them.", "values": {"filled_shells": {"Ge 4s": {"electrons_per_atom": 0.6, "centre_eV": -7.76, "lower_mark_eV": -9.0, "upper_mark_eV": -5.5}, "Ge 4p": {"electrons_per_atom": 1.0, "centre_eV": -4.63, "lower_mark_eV": -6.9, "upper_mark_eV": -2.7}, "B 2p": {"electrons_per_atom": 1.0, "centre_eV": -4.81, "lower_mark_eV": -7.5, "upper_mark_eV": -2.6}, "O 2p": {"electrons_per_atom": 5.1, "centre_eV": -2.56, "lower_mark_eV": -6.1, "upper_mark_eV": -0.3}}, "shares_within_0.3_eV_of_the_valence_band_top_percent": {"O 2p": 95, "Ca 3d": 3, "B 2p": 1, "the rest": 2}, "shares_within_0.3_eV_of_the_conduction_band_bottom_percent": {"Ge 4s": 29, "O 2p": 15, "Ca 3d": 6, "B 2p": 2, "the rest": 48}, "shares_of_the_highest_filled_state_percent": {"O 2p": 97, "Ca 3d": 2, "B 2p": 1, "the rest": 1}, "shares_of_the_lowest_empty_state_percent": {"Ge 4s": 27, "O 2p": 13, "Ca 3d": 5, "B 2p": 2, "the rest": 54}}, "structure": {"cell": {"a": 7.247, "c": 4.814}, "sites": [["Ca", "4e", 0.1595, 0.6595, 0.4907], ["Ge", "2a", 0, 0, 0], ["B", "4e", 0.3687, 0.8687, 0.0459], ["O", "2c", 0, 0.5, 0.838], ["O", "4e", 0.355, 0.855, 0.76], ["O", "8f", 0.0792, 0.1851, 0.7978]], "relaxed_in": "r²SCAN", "starting_structure": "a guess, made by putting other elements into another crystal's structure, and relaxing or resizing it with learned potentials"}, "ground_state": {"method": "r²SCAN", "program": "our DFT code", "energy_above_hull_meV_per_atom": 0, "magnetic_order": "none"}, "notes_on_the_results": {"notes": ["The rest of the states lies in shells that aren't named, such as most elements' outer s, or in no orbital, as between the atoms. At the conduction-band bottom it is so large that the named shells are a poor description. Most metals' empty p shells aren't projected on, so their neighbours' counts and shares take in part of that weight."]}, "run_times": {"this_property": ["Our DFT code, r²SCAN single point with density of states, 2 runs (24 atoms, 80 k-points, 768-point k-mesh for the density of states): 38 s each on 16 vCPUs (AMD EPYC).", "Of these, the runs added for the analysis of the shells (methods run: r²SCAN) used 10 vCPU-minutes.", "Of these, the runs added for the analysis of the band edges (methods run: r²SCAN) used 10 vCPU-minutes.", "A calculation may also rest on runs that weren't added for it."]}}